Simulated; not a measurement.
{"property": "local vibrational modes of a defect", "host": "monoclinic HfO₂", "formula": "HfO2", "defect": "Ti on a site of Hf paired with an interstitial H", "symbol": "Ti_Hf–H_i", "charge": "0", "space_group_of_the_host": "P2_1/c", "series": ["Local modes of an interstitial H paired with another defect, in monoclinic HfO₂", "Local modes of Ti_Hf–H_i in monoclinic HfO₂, by charge", "Local modes of Ti_Hf–H_i(0) across hosts"], "method": "Every value is calculated by DFT, and not measured, in the plane-wave PAW program VASP 6.6.1, and is in the meta-GGA r²SCAN unless it's under another method's name. The cell has 96 sites, on the lattice of r²SCAN in our DFT code, with one mean-value k-point, a cutoff of 500 eV and the PAW files H_GW, Hf_sv_GW, O_GW_new and Ti_sv_GW. Each run began with a rough one in PBEsol. The form and spin that it starts from were the lowest at this charge in HSE06, in a search of many sites, shapes and spins in our DFT code, on an earlier build, in which this charge is stable for some Fermi levels. That leaves out states whose carrier spreads into the host's bands. Such a search misses a lower form in about 4% of cases. r²SCAN relaxed that start, and moved the light atom (H#1) by ±0.02 Å along three axes. The other force constants began as the perfect supercell's in r²SCAN, with guessed springs for new bonds. Those that a local mode needs were then calculated, by further moves along it, until at least 95% of it lay along calculated moves. That analysis is by our own code. To compare methods, the screened hybrid HSE06 and the GGAs PBEsol and RPBE were each set to relax the defect in that cell, and to move it there along the highest of those modes, up to three (only the highest of a degenerate set), allowing for a small change in their shape. All keep that one lattice. Each method's own would change its values. A stretch's anharmonic levels solve Schrödinger's equation on r²SCAN's curve along that mode alone. That leaves out its coupling to bends, rotation and the neighbours' own motion, which matters most for H between two atoms or in a strong hydrogen bond. There is no dispersion term, spin–orbit coupling, temperature or zero-point expansion of the lattice.", "lab_check": "For modes of H, r²SCAN passed a check against 43 measured lines, mostly stretches, in Si, Ge, III–V and II–VI compounds and oxides. Taking the anharmonic fundamental where one is given, it was 3.3% off on average and 12% at worst, and its changes between defects in one host were 15% off, with the right sign in all 61 that were over 3%. Ten of those stretches have only a harmonic value, which was 5% too high on average. With the same anharmonic shifts, HSE06 was about 4% off (mostly too high), PBEsol 6% (mostly too low) and RPBE 3%. Over both H and heavier atoms, 45 isotope shifts were 4.6% off. Most of the measured lines were read in abstracts, reviews and tables, and no mode in a gap of the host's bands was among them.", "known_error": "In 95 defects in oxides, nitrides and other crystals with wide gaps, a cell of about twice this size changed local modes by 0.5% on average and 2.6% at most, but for one that relaxed otherwise. A 2×2×2 k-mesh changed those of about 120 defects by 0.2% on average and 3% at most. Harder PAW files at 950 eV changed 115 defects' modes by 0.5% on average and 7% at most. Moving every atom changed three defects' by at most 0.2%. A mode near a band's edge can count as local in one cell and not in another, and one can be missed if it's weakly localised, above all in a gap, or if it lies mostly on a displaced neighbour. Under 1,000 cm⁻¹ HSE06's values, which come from its forces, are now and then rough. ", "definitions": "A local mode here lies outside the perfect crystal's phonon bands (over 1% above their top, or in a gap and 2.5% clear of them), and has at least 30% of its kinetic energy on the light atoms and their neighbours. The defect's other atoms may have modes of their own, which are given apart, and only where they were calculated and lie over 2% above the bands. The point group is that of the atoms within about 3 Å of the defect, to 0.05 Å. Modes that it makes degenerate are given as one, at their mean, since the cell's shape and its k-points can split them, and can lower the point group too. Wavenumbers are harmonic unless they're called anharmonic, and are for each element's commonest isotope. Whether a mode shows in infrared absorption or Raman scattering isn't calculated. A light atom's force constants and own wavenumbers are with every other atom held, along its three principal axes, and aren't lines of a spectrum. Its quartiles are those of the wavenumbers among which its kinetic energy along that axis is shared once all atoms move. Inside the host's bands these are rough, since they rest mostly on the perfect crystal's force constants, and are no sharp lines. A small v is a vacancy.", "structure_in_r²SCAN": {"shape": "One Ti lies on a 7-fold site of Hf, with 7 O at 2.07 to 2.20 Å and 1 H at 2.21 Å. One H lies between the sites, with 1 O at 0.99 Å. Those two atoms are 2.21 Å apart.", "point_group": "C1", "atoms_Å": {"H#1": "0.000 0.000 0.000", "O#2": "0.252 -0.807 -0.506", "Ti#3": "2.164 0.168 -0.432", "O#4": "0.830 1.564 0.340"}, "largest_force_left_eV/Å": 0.007}, "electrons_in_r²SCAN": {"net_spin_μB": 1, "moments_in_the_atoms'_spheres_μB": {"Ti#3": 0.81}, "least_gap_within_one_spin_at_the_k_point_eV": 0.91, "energies_of_other_net_spins_above_it_unrelaxed_eV": {"3 μB": 4.36}}, "top_of_the_host's_phonon_bands_in_r²SCAN": "820 cm⁻¹, from the force constants of a perfect cell of 144 sites. Those lack the long-range field of the longest longitudinal optical waves, which may lie higher, or in a gap. Without that field a gap among the optical bands can also close, and a mode in it then isn't listed.", "local_modes": [{"r²SCAN_wavenumber_cm⁻¹": 3340, "degeneracy": 1, "lies": "307% above the host's phonon bands", "motion": "It mainly stretches O#2–H#1.", "shares_of_its_kinetic_energy": {"H#1": 0.94, "O#2": 0.06}, "moves_for_a_longest_of_1": {"H#1": "-0.31 0.79 0.53", "O#2": "0.02 -0.05 -0.03"}, "changes_of_bonds_with_those_moves": {"H#1–O#2": 1.06, "H#1–Ti#3": 0.35}, "isotopes_in_r²SCAN": [{"change": "D in place of H at H#1", "wavenumber_cm⁻¹": 2431, "shift_cm⁻¹": -908.9, "ratio_of_H's_to_D's": 1.374}, {"change": "¹⁸O in place of ¹⁶O at O#2", "wavenumber_cm⁻¹": 3329, "shift_cm⁻¹": -10.8}], "anharmonic_in_r²SCAN": {"fundamental_cm⁻¹": "not given, as the stretch pulls on the neighbours too hard for one coordinate to describe it, which makes its harmonic value rough too", "change_in_O#2–H#1_in_Å_and_energy_in_eV": ["-0.262 2.867", "-0.131 0.477", "0.000 0.000", "0.131 0.241", "0.262 0.703", "0.393 1.164", "0.524 1.544"]}, "by_method_cm⁻¹": {"r²SCAN": 3340, "HSE06": 3418, "PBEsol": 3013, "RPBE": 3254}, "methods'_range_as_%_of_their_mean": 12.5}, {"r²SCAN_wavenumber_cm⁻¹": 950, "degeneracy": 1, "lies": "16% above the host's phonon bands", "motion": "H#1 moves across its bond to O#2: a bend, or wag.", "shares_of_its_kinetic_energy": {"H#1": 0.9, "O#2": 0.04}, "moves_for_a_longest_of_1": {"H#1": "-0.82 -0.49 0.31", "O#2": "0.02 0.05 -0.01"}, "changes_of_bonds_with_those_moves": {"H#1–Ti#3": 0.91}, "isotopes_in_r²SCAN": [{"change": "D in place of H at H#1", "no_value": "It then mixes with other modes, or no longer counts as local."}, {"change": "¹⁸O in place of ¹⁶O at O#2", "wavenumber_cm⁻¹": 948, "shift_cm⁻¹": -2.0}], "by_method_cm⁻¹": {"r²SCAN": 950, "HSE06": 988, "PBEsol": 944, "RPBE": 914}, "methods'_range_as_%_of_their_mean": 7.8}, {"r²SCAN_wavenumber_cm⁻¹": 861, "degeneracy": 1, "lies": "5% above the host's phonon bands, but so near them that the longest longitudinal optical waves, which the cell lacks, may reach it", "motion": "H#1 moves across its bond to O#2: a bend, or wag.", "shares_of_its_kinetic_energy": {"H#1": 0.88, "O#2": 0.05}, "moves_for_a_longest_of_1": {"H#1": "-0.51 0.33 -0.79", "O#2": "0.01 -0.03 0.05"}, "changes_of_bonds_with_those_moves": {"H#1–Ti#3": 0.33}, "isotopes_in_r²SCAN": [{"change": "D in place of H at H#1", "no_value": "It then mixes with other modes, or no longer counts as local."}, {"change": "¹⁸O in place of ¹⁶O at O#2", "wavenumber_cm⁻¹": 859, "shift_cm⁻¹": -2.3}], "by_method_cm⁻¹": {"r²SCAN": 861, "HSE06": 883, "PBEsol": 887, "RPBE": 853}, "methods'_range_as_%_of_their_mean": 3.9}], "light_atoms_in_r²SCAN": [{"atom": "H#1", "neighbours_Å": {"O#2": 0.985, "Ti#3": 2.213}, "angle_between_them_°": 73, "nearest_N_O_or_F_that_it_faces": "O#4, at 1.80 Å from it and 2.58 Å from O#2, with an angle of 134° at the H", "principal_axes": [{"axis": "-0.31 0.79 0.53", "force_constant_eV/Å²": 39.0, "own_wavenumber_cm⁻¹": 3243, "quartiles_cm⁻¹": [3340, 3340, 3340]}, {"axis": "0.83 0.50 -0.25", "force_constant_eV/Å²": 3.11, "own_wavenumber_cm⁻¹": 916, "quartiles_cm⁻¹": [950, 950, 950]}, {"axis": "0.46 -0.36 0.81", "force_constant_eV/Å²": 2.56, "own_wavenumber_cm⁻¹": 832, "quartiles_cm⁻¹": [860, 860, 860]}], "harmonic_zero_point_energy_saved_by_D_meV": 88}], "bonds_by_method_Å": {"H#1–O#2": {"r²SCAN": 0.985, "HSE06": 0.982, "PBEsol": 1.011, "RPBE": 0.992}, "H#1···O#4": {"r²SCAN": 1.802, "HSE06": 1.802, "PBEsol": 1.705, "RPBE": 1.785}}, "host_crystal": {"primitive_cell_Å": ["5.1136 0.0000 -0.0068", "0.0000 5.1816 0.0000", "-0.8647 0.0000 5.2237"], "supercell_matrices": {"96 sites": [[0, 0, -2], [2, 0, 1], [-1, -2, 0]]}}, "run_times": ["r²SCAN relaxation, force constants and local modes, in VASP, in the small cell (97 atoms): 5,011 s on 32 vCPUs (AMD EPYC).", "HSE06 relaxation and displacements, in VASP, in the small cell (97 atoms): 21,095 s on 32 vCPUs (AMD EPYC).", "PBEsol relaxation and displacements, in VASP, in the small cell (97 atoms): 2,516 s on 32 vCPUs (AMD EPYC).", "RPBE relaxation and displacements, in VASP, in the small cell (97 atoms): 1,913 s on 32 vCPUs (Intel Xeon).", "r²SCAN single point at another spin, in VASP, in the small cell (97 atoms): 247 s on 32 vCPUs (Intel Xeon)."]}